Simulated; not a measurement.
{"property": "nucleation of a metal on a surface: a small cluster", "metal": "Ir", "atoms": 2, "substrate": "bare InP(110)", "series": ["Ir clusters on bare InP(110), by the number of atoms", "Clusters of 2 atoms on bare InP(110), by the metal", "Clusters of 2 Ir atoms, by the substrate"], "slab": "The slab was cut from the bulk crystal, with 5 atomic layers and a bare, relaxed back. The lowest 2 are held. Its cell has 60 atoms.", "method": "Plane-wave PAW DFT, with a dipole correction, a 2×2 k-mesh shifted off Γ and 0.03 eV of Gaussian smearing, from which the energies are extrapolated to none. r²SCAN+rVV10 (cutoff 570 eV) chose the structures. PBEsol (420 eV) and rev-vdW-DF2 (420 eV) relaxed those again wherever they give a value, with no wider search. All are on r²SCAN+rVV10's lattice. HSE06+D3(BJ) (420 eV) gives single points on r²SCAN+rVV10's structures. In the DFT code each final energy had a search for lower electronic states with collinear spins, which doesn't try every magnetic order. There is no spin–orbit, zero-point or thermal term, and no vibrations were calculated. The free atom is in each method's lowest state, which needn't be the real atom's.", "search": "The learned potentials PET-MAD-S v1.6.0 and PET-OMat-S v1.0.0 (with D3) and a third one relaxed 486 random, grown and altered starts, some of them as deep as the lone adatom, and any that split or came within 4.3 Å of its periodic image was dropped. r²SCAN+rVV10 at 450 eV on a 1×1 k-mesh shifted off Γ began to relax 16 of their low structures, and went on with 6, of which 1 had the full settings. A potential also chose some of the relaxations' steps, but every structure here ends on DFT's own forces (at most 0.06 eV/Å, or 0.08 in the other relaxed methods). The lone adatom was relaxed from a structure that another search had found.", "definitions": "On the learned potentials most of this metal's clusters break bonds of this surface, so flat and heaped ones aren't compared. The energies are of the lowest structure that was met by relaxing clusters onto the surface, and include any reaction, so the binding against free atoms is only a lower bound. A positive binding is a gain.", "known_errors": "This method missed our own marks against measurements. In r²SCAN+rVV10, dimers' binding on metals had a median error of 47% (0.09 eV; always guessing the measured median gives 34%), too strong in 6 of 14, with the right sign in 10 of 11 changes over 0.1 eV. Lone atoms' binding, nearly all on metals, had a median error of 26% (0.53 eV; always guessing the measured median gives 15%), too strong in 21 of 26, with the right sign in 48 of 62 changes over 0.1 eV. Whether the flat cluster of six is the lower gave the observed wetting in 50 of 59 pairs, and wrongly said 'wets' in 9 and 'does not wet' in 0, while guessing that metals alone are wetted gets 50. No nitride, silica or passivated face was among these. A search of twice the effort from another seed, on 5 random pairs of this sort, ended over 0.1 eV lower for 3 of 10 structures and as much higher for 1 (by at most 0.6 eV, or 4% of that one's binding against free atoms).", "doubts": ["Some of these results are doubtful; see the notes after them."], "energies_eV": {"binding per atom, against lone adatoms": {"r²SCAN+rVV10": 0.41, "PBEsol": 0.42, "rev-vdW-DF2": 0.25, "HSE06+D3(BJ)": 0.54}, "energy per atom over the bulk metal": {"r²SCAN+rVV10": 0.83, "PBEsol": 0.66, "rev-vdW-DF2": 0.61}, "binding per atom, against free atoms": {"r²SCAN+rVV10": 6.75, "PBEsol": 7.72, "rev-vdW-DF2": 7.1, "HSE06+D3(BJ)": 6.49}}, "agreement_on_the_sign": {"binding per atom, against lone adatoms": "all 4 methods agree"}, "structures_in_r²SCAN+rVV10": {"surface_cell_ang": [[12.49, 0.0], [0.0, 11.77]], "lowest": {"shape": "a line", "distances_between_neighbours_ang": [2.78], "each_atom's_nearest_in_the_slab_ang": ["P 2.31, P 2.38, P 2.39, In 2.58", "P 2.23, P 2.25, P 2.27"], "heights_over_the_clean_slab's_highest_atom_but_H_ang": [-1.26, -0.6], "slab_bonds_parted": {"In–P": 2}, "largest_move_of_a_slab_atom_but_H_ang": 2.87, "bader_charge_e": -1.0, "atoms'_Hirshfeld_moments_muB": [0.0, 0.0], "moment_of_the_cell_muB": 0.0, "highest_filled_and_lowest_empty_level_on_the_mesh_from_the_vacuum_eV": [-4.99, -3.82], "binding_within_the_cluster_lifted_off_and_frozen_eV": 2.54, "binding_of_that_frozen_cluster_to_the_slab_eV": 10.96, "distance_to_its_periodic_image_ang": 10.0, "atoms_from_its_middle_ang": ["Ir 1.26 -0.49 -0.33", "Ir -1.26 0.49 0.33"], "nearest_slab_atoms_ang": ["P 0.70 1.45 0.79", "P -0.86 -1.00 -1.30", "P -3.01 1.77 1.00", "P 3.16 -1.33 -1.50", "In 3.52 0.47 0.44", "In 1.12 -3.02 -1.27", "In -0.19 -1.44 2.09"]}}, "states_in_HSE06+D3(BJ)": {"lowest": {"moment_of_the_cell_muB": 0.0, "highest_filled_and_lowest_empty_level_on_the_mesh_from_the_vacuum_eV": [-5.19, -3.57]}, "clean slab": {"band_edges_from_the_vacuum_on_a_2x2_mesh_through_Gamma_eV": [-5.6, -3.9]}}, "lone_adatom": {"binding_against_the_free_atom_eV": {"r²SCAN+rVV10": 6.34, "PBEsol": 7.3, "rev-vdW-DF2": 6.85, "HSE06+D3(BJ)": 5.94}, "in_r²SCAN+rVV10": {"each_atom's_nearest_in_the_slab_ang": ["P 2.23, P 2.25, P 2.25"], "heights_over_the_clean_slab's_highest_atom_but_H_ang": [-0.6], "slab_bonds_parted": {"In–P": 3}, "largest_move_of_a_slab_atom_but_H_ang": 2.96, "bader_charge_e": -0.44, "atoms'_Hirshfeld_moments_muB": [0.3], "moment_of_the_cell_muB": 1.0, "highest_filled_and_lowest_empty_level_on_the_mesh_from_the_vacuum_eV": [-4.71, -4.25]}}, "free_atom's_unpaired_electrons": {"r²SCAN+rVV10": 3.0, "PBEsol": 3.0, "rev-vdW-DF2": 3.0, "HSE06+D3(BJ)": 3.0}, "bulk_metal_cohesive_energy_eV": {"r²SCAN+rVV10": 7.58, "PBEsol": 8.38, "rev-vdW-DF2": 7.71}, "clean_slab_in_r²SCAN+rVV10": {"band_edges_from_the_vacuum_on_a_2x2_mesh_through_Gamma_eV": [-5.41, -4.07]}, "notes_on_the_results": {"doubts": ["An atom of the lowest cluster lies 1.3 Å below the slab's highest atom but H, and so in the surface or a hollow of it.", "On the learned potentials, bonds of the slab parted under 84% of the clusters of four that were let down on it. Such structures are many, so a lower one may well have been missed, for the lone adatom too."]}, "run_times": ["relaxations with a learned potential, and not DFT, 3 runs (61 to 62 atoms): 8 to 15 s each on one shared H100.", "search for a cluster's structures on the learned potential PET-MAD-S v1.6.0, 2 runs (61 to 62 atoms): 348 to 695 s each on 8 vCPUs (AMD EPYC).", "search for a cluster's structures on the learned potential PET-OMat-S v1.0.0, 2 runs (61 to 62 atoms): 210 to 492 s each on 8 vCPUs (AMD EPYC).", "r²SCAN+rVV10 points of a first look at a cluster, in the DFT code, 10 runs (61 to 62 atoms): 109 to 324 s each on 8 vCPUs (AMD EPYC, Intel Xeon).", "r²SCAN+rVV10 points of a first look at a cluster (first steps chosen on PET-MAD-S v1.6.0, corrected to them), in the DFT code, 4 runs (61 to 62 atoms): 125 to 236 s each on 8 vCPUs (AMD EPYC).", "r²SCAN+rVV10 points of a first look at a cluster (first steps chosen on PET-OMat-S v1.0.0, corrected to them), in the DFT code, 2 runs (61 to 62 atoms): 183 to 303 s each on 8 vCPUs (AMD EPYC, Intel Xeon).", "r²SCAN+rVV10 points that relax a cluster (first steps chosen on PET-MAD-S v1.6.0, corrected to them), in the DFT code, 3 runs (61 to 62 atoms): 47 to 131 s each on 8 vCPUs (AMD EPYC, Intel Xeon).", "r²SCAN+rVV10 points that relax a cluster, in the DFT code, 3 runs (61 to 62 atoms): 21 to 60 s each on 8 vCPUs (AMD EPYC).", "r²SCAN+rVV10 points that relax a cluster (first steps chosen on PET-OMat-S v1.0.0, corrected to them), in the DFT code (62 atoms): 96 s on 8 vCPUs (AMD EPYC).", "r²SCAN+rVV10 points that relax a cluster, with the search for lower states (first steps chosen on PET-MAD-S v1.6.0, corrected to them), in the DFT code, 2 runs (61 to 62 atoms): 201 to 261 s each on 16 vCPUs (AMD EPYC).", "search for a cluster's structures at the lone adatom's depth, on the learned potential PET-MAD-S v1.6.0, 2 runs (62 atoms): 107 to 140 s each on 16 vCPUs (AMD EPYC, Intel Xeon).", "search for a cluster's structures at the lone adatom's depth, on the learned potential PET-OMat-S v1.0.0, 2 runs (62 atoms): 121 to 142 s each on 16 vCPUs (AMD EPYC, Intel Xeon).", "r²SCAN+rVV10 points of a first look at a cluster (first steps chosen on PET-MAD-S v1.6.0, corrected to them), in the DFT code, 4 runs (62 atoms): 19 to 24 s each on one H100.", "r²SCAN+rVV10 points of a first look at a cluster (first steps chosen on PET-OMat-S v1.0.0, corrected to them), in the DFT code, 4 runs (62 atoms): 18 to 38 s each on one H100.", "r²SCAN+rVV10 points that relax a cluster (first steps chosen on PET-MAD-S v1.6.0, corrected to them), in the DFT code, 2 runs (62 atoms): 24 to 32 s each on one H100.", "r²SCAN+rVV10 points that relax a cluster (first steps chosen on PET-OMat-S v1.0.0, corrected to them), in the DFT code (62 atoms): 20 s on one H100.", "PBEsol points that relax a cluster, with the search for lower states (first steps chosen on PET-MAD-S v1.6.0, corrected to them), in the DFT code (62 atoms): 126 s on 16 vCPUs (Intel Xeon).", "rev-vdW-DF2 points that relax a cluster, with the search for lower states (first steps chosen on PET-MAD-S v1.6.0, corrected to them), in the DFT code (62 atoms): 170 s on 16 vCPUs (AMD EPYC).", "HSE06+D3(BJ) single point of a cluster on its slab, with the search for lower states, in the DFT code, 2 runs (61 to 62 atoms): 27 to 31 s each on one H200.", "r²SCAN+rVV10 single points of a cluster lifted off its slab, with the search for lower states, in the DFT code (2 atoms): 530 s on 8 vCPUs (Intel Xeon).", "r²SCAN+rVV10 relaxation of a clean slab (60 atoms): 79 s on 16 vCPUs (AMD EPYC).", "test of whether clusters break a slab's bonds, on the learned potential PET-MAD-S v1.6.0 (64 atoms): 271 s on 4 vCPUs (AMD EPYC).", "test of whether clusters break a slab's bonds, on the learned potential PET-OMat-S v1.0.0 (64 atoms): 213 s on 4 vCPUs (AMD EPYC).", "drawing of a cluster's random starts, 5 runs (61 to 63 atoms): 2 s each on 4 vCPUs (AMD EPYC).", "r²SCAN+rVV10 points that relax a cluster, with the search for lower states, in the DFT code (61 atoms): 656 s on 16 vCPUs (Intel Xeon).", "PBEsol relaxation of a clean slab, 2 runs (60 atoms): 11 to 75 s each on 16 vCPUs (AMD EPYC).", "PBEsol points that relax a cluster, with the search for lower states, in the DFT code (61 atoms): 77 s on 16 vCPUs (AMD EPYC).", "rev-vdW-DF2 relaxation of a clean slab, 2 runs (60 atoms): 16 to 112 s each on 16 vCPUs (AMD EPYC).", "rev-vdW-DF2 points that relax a cluster, with the search for lower states, in the DFT code (61 atoms): 194 s on 16 vCPUs (AMD EPYC).", "r²SCAN+rVV10 points that relax a cluster, with the search for lower states, in the DFT code (61 atoms): 24 s on one H100.", "PBEsol points that relax a cluster, with the search for lower states, in the DFT code (61 atoms): 18 s on one H100.", "rev-vdW-DF2 points that relax a cluster, with the search for lower states, in the DFT code (61 atoms): 32 s on one H100.", "HSE06+D3(BJ) single point of a cluster on its slab, with the search for lower states, in the DFT code (61 atoms): 31 s on one H100.", "r²SCAN+rVV10 single point of a clean slab, with the search for lower states, in the DFT code (60 atoms): 81 s on 16 vCPUs (AMD EPYC).", "r²SCAN+rVV10 states of a free atom in the DFT code (1 atoms): 242 s on 8 vCPUs (AMD EPYC).", "r²SCAN+rVV10 relaxation of a bulk metal in the DFT code (1 atoms): 12 s on 8 vCPUs (AMD EPYC).", "r²SCAN+rVV10 single point of a clean slab, for its band edges, in the DFT code (60 atoms): 10 s on one H200.", "PBEsol single point of a clean slab, with the search for lower states, in the DFT code (60 atoms): 40 s on 16 vCPUs (AMD EPYC).", "PBEsol states of a free atom in the DFT code (1 atoms): 30 s on 8 vCPUs (AMD EPYC).", "PBEsol relaxation of a bulk metal in the DFT code (1 atoms): 8 s on 8 vCPUs (AMD EPYC).", "rev-vdW-DF2 single point of a clean slab, with the search for lower states, in the DFT code (60 atoms): 50 s on 16 vCPUs (AMD EPYC).", "rev-vdW-DF2 states of a free atom in the DFT code (1 atoms): 164 s on 8 vCPUs (AMD EPYC).", "rev-vdW-DF2 relaxation of a bulk metal in the DFT code (1 atoms): 7 s on 8 vCPUs (AMD EPYC).", "HSE06+D3(BJ) single point of a clean slab, with the search for lower states, in the DFT code (60 atoms): 35 s on one H200.", "HSE06+D3(BJ) states of a free atom in the DFT code (1 atoms): 198 s on 8 vCPUs (AMD EPYC).", "HSE06+D3(BJ) single point of a clean slab, for its band edges, in the DFT code (60 atoms): 12 s on one H200."]}